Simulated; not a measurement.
{"subject": "Diffusion of N as an interstitial along the coincidence interface of Al3Sc(111) with Ta-terminated WC-type TaN(0001)", "series": ["Interstitials diffusing along the coincidence interface of Al3Sc(111) with Ta-terminated WC-type TaN(0001), in which the moving element changes", "Diffusion of N as an interstitial along interfaces of Al3Sc (L12), in which the liner or cap changes"], "method": "Plane-wave PAW r²SCAN, at a cutoff of 510 eV, with no spin–orbit coupling, zero-point energy, tunnelling or entropy. The periodic cell has 156 sites and one defect, 10.0 Å from its images. Its size is fixed, as are the atoms at its second interface, 14.3 Å away through the Al3Sc and 11.1 Å on the other side. The perfect crystal's cell has 108 sites, and meshes that are about as dense. A learned potential proposed the defect's forms and the hops between them, some of several atoms at once, from 4.5 Å into the Al3Sc, where heights are negative, to 1.0 Å beyond the interface. The guest wasn't tried on the sites of the TaN or inside that, where it may lie lower. An optimiser of ours then relaxed on r²SCAN's forces the forms that might be lowest, and the forms and saddles of the lowest routes, aiming at 0.03 eV/Å, on 4 k-points and with a Gaussian smearing of 0.25 eV. Those runs had no spin. Hops in which atoms pass from site to site in a ring round the cell, or that take an antisite about half its width from the rest of the defect, were left out. Each relaxed hop was traced from end to end, in steps that move no atom by more than about 1 Å, so a short one may have no points but its ends and its top. No frequencies were calculated. Each energy is a single point on 27 k-points, with a search for lower electronic states, extrapolated from a smearing of 0.15 eV. There the program solves a few k-points and interpolates to the rest, and the search's trials take a coarser mesh. The other methods are such single points on r²SCAN's deciding structures, on 27 k-points, scaled to their own volume of Al3Sc: PBEsol (480 eV, lengths × 0.9961) and RPBE (480 eV, lengths × 1.0128). Lengths, charges and moments are r²SCAN's. A route is a chain of hops that carries N on without end, at least partly along the named direction, and its migration barrier is its highest point over that defect's lowest form. Each migration barrier counts from the lowest state in its own cell, so where the interface binds the mover it can have a higher one than the crystal and still carry more.", "known_errors": "In random cases without a gap, a second search, twice as hard and on another potential, changed the easiest direction's value by 0.03 eV on average (2% of the mean value), and by over 0.1 eV in 4 of 32, and the other direction's by 0.02 eV on average (1% of the mean value), and by over 0.1 eV in 3 of 32. In tests, mostly of metals' grain boundaries, a new search in a cell of about twice the area changed the easiest direction's value by 0.15 eV on average (8% of the mean value), and by over 0.1 eV in 7 of 12, and the other direction's by 0.13 eV on average (6% of the mean value), and by over 0.1 eV in 3 of 11. One ordered boundary or interface at 0 K isn't a real one, which is more disordered and has many routes.", "lab_check": "This sort missed its lab check, of activation energies along wires' interfaces. Differences between liners or caps were off by 0.39 eV, or 128% of their measured size. Real liners and caps are often amorphous, and ours are crystals.", "clean_interface": {"method": "r²SCAN", "surface_cells_of_wire_and_partner": [1, 4], "angle_between_their_shortest_lattice_vectors_deg": 0.0, "wire_strain_percent": 0, "partner_principal_strains_percent": [-1.6, -1.6], "wire_thickness_A": 14.3, "partner_thickness_A": 11.1, "wire_atoms_in_a_full_layer": 12, "wire_atoms_added_at_the_interface": 0, "wires_outer_layers": [{"atoms": 12, "spacing_from_the_partners_first_layer_A": 2.37}], "pairs_across_the_interface": {"Al-N": {"shortest_A": 3.78}, "Al-Ta": {"shortest_A": 2.82, "within_3.49_A": {"pairs_per_nm2": 31.1, "mean_A": 2.85}}, "Sc-N": {"shortest_A": 4.02}, "Sc-Ta": {"shortest_A": 3.06, "within_4.08_A": {"pairs_per_nm2": 10.4, "mean_A": 3.06}}}, "work_of_separation_J_m2": 4.36, "work_of_parting_one_layer_within_the_wire_J_m2": 2.73, "found_by": "learned potentials' searches over translations and the number of the wire's formula units, with the lowest forms relaxed in r²SCAN. The orientation and termination were chosen, and the interface was kept sharp."}, "in_the_perfect_crystal": [{"defect": "N as an interstitial", "searched": {"PET-MAD": {"starts": 25, "forms": 2, "paths": 14}, "r²SCAN": {"forms": 2, "paths": 2}}, "forms": [{"form": "A", "N": {"neighbours_A": {"Al": [2.02, 2.02, 2.02, 2.02], "Sc": [2.16, 2.16]}, "next_atom_beyond_those_A": 3.56, "Voronoi_volume_A3": 8.8, "Bader_charge_e": -2.69}, "over_the_lowest_form_eV": {"r²SCAN": 0.0}}, {"form": "B", "N": {"neighbours_A": {"Al": [1.83, 1.83, 1.84], "Sc": [2.06]}, "next_atom_beyond_those_A": 3.17, "Voronoi_volume_A3": 10.4, "Bader_charge_e": -2.44}, "over_the_lowest_form_eV": {"r²SCAN": 0.7}}], "main_hops": [{"hop": 1, "between_forms": ["B", "B"], "atoms_that_move_A": [["N", 1.68]], "N_at_the_top": {"neighbours_A": {"Al": [1.81, 1.81]}, "next_atom_beyond_those_A": 2.07, "Voronoi_volume_A3": 9.7, "Bader_charge_e": -2.6}, "top_over_its_two_ends_eV": {"r²SCAN": [0.22, 0.22]}, "top_over_the_lowest_form_eV": {"r²SCAN": 0.92}}, {"hop": 2, "between_forms": ["A", "B"], "atoms_that_move_A": [["N", 1.89]], "N_at_the_top": {"neighbours_A": {"Al": [1.79, 1.79]}, "next_atom_beyond_those_A": 2.12, "Voronoi_volume_A3": 10.3, "Bader_charge_e": -2.35}, "top_over_its_two_ends_eV": {"r²SCAN": [1.06, 0.36]}, "top_over_the_lowest_form_eV": {"r²SCAN": 1.06}}], "lowest_route_in_any_direction": {"hops_in_a_repeat": 3, "repeat_A": 4.09, "highest_hop": 2, "migration_barrier_eV": {"r²SCAN": 1.06, "PBEsol": 1.1, "RPBE": 0.9}}}], "at_the_interface": [{"defect": "N as an interstitial", "searched": {"PET-MAD": {"starts": 122, "forms": 22, "paths": 339}, "r²SCAN": {"forms": 8, "paths": 8, "further_tops_looked_at": 14}}, "forms": [{"form": "A", "N": {"height_A": -0.24, "neighbours_A": {"Al": [1.95, 1.95], "Sc": [2.1], "Ta": [2.15, 2.21, 2.21]}, "next_atom_beyond_those_A": 3.32, "Voronoi_volume_A3": 9.2}, "over_the_lowest_form_eV": {"r²SCAN": 0.0}}, {"form": "B", "N": {"height_A": -2.39, "neighbours_A": {"Al": [2.05, 2.05, 2.07, 2.07], "Sc": [2.12, 2.14]}, "next_atom_beyond_those_A": 3.53, "Voronoi_volume_A3": 9.1}, "over_the_lowest_form_eV": {"r²SCAN": 0.39}}, {"form": "C", "N": {"height_A": -2.39, "neighbours_A": {"Al": [2.05, 2.05, 2.07, 2.07], "Sc": [2.12, 2.15]}, "next_atom_beyond_those_A": 3.53, "Voronoi_volume_A3": 9.1}, "over_the_lowest_form_eV": {"r²SCAN": 0.39}}, {"form": "D", "N": {"height_A": -2.73, "neighbours_A": {"Al": [1.81, 1.84, 1.92], "Sc": [2.09]}, "next_atom_beyond_those_A": 2.9, "Voronoi_volume_A3": 10.6}, "over_the_lowest_form_eV": {"r²SCAN": 0.8}}], "main_hops": [{"hop": 1, "between_forms": ["D", "B"], "atoms_that_move_A": [["N", 1.96]], "N_at_the_top": {"height_A": -2.55, "neighbours_A": {"Al": [1.81, 1.82], "Sc": [2.08, 2.18]}, "next_atom_beyond_those_A": 2.71, "Voronoi_volume_A3": 10.4}, "top_over_its_two_ends_eV": {"r²SCAN": [0.31, 0.73]}, "top_over_the_lowest_form_eV": {"r²SCAN": 1.12}}, {"hop": 2, "between_forms": ["D", "C"], "atoms_that_move_A": [["N", 1.58]], "N_at_the_top": {"height_A": -2.55, "neighbours_A": {"Al": [1.81, 1.82], "Sc": [2.08, 2.18]}, "next_atom_beyond_those_A": 2.72, "Voronoi_volume_A3": 10.4}, "top_over_its_two_ends_eV": {"r²SCAN": [0.32, 0.73]}, "top_over_the_lowest_form_eV": {"r²SCAN": 1.12}}, {"hop": 3, "between_forms": ["D", "B"], "atoms_that_move_A": [["N", 3.1]], "N_at_the_top": {"height_A": -2.17, "neighbours_A": {"Al": [1.8, 1.88, 1.88], "Sc": [2.06]}, "next_atom_beyond_those_A": 3.03, "Voronoi_volume_A3": 10.5}, "top_over_its_two_ends_eV": {"r²SCAN": [0.52, 0.93]}, "top_over_the_lowest_form_eV": {"r²SCAN": 1.32}}], "lowest_route_along_[10-1]": {"hops_in_a_repeat": 4, "repeat_A": {"[10-1]": 5.78, "[-12-1]": 0.0}, "highest_hop": 3, "migration_barrier_eV": {"r²SCAN": 1.32, "PBEsol": 1.55, "RPBE": 1.13}}, "lowest_route_along_[-12-1]": {"hops_in_a_repeat": 4, "repeat_A": {"[10-1]": 8.67, "[-12-1]": 5.0}, "highest_hop": 3, "migration_barrier_eV": {"r²SCAN": 1.32, "PBEsol": 1.55, "RPBE": 1.13}}}], "result": {"in the perfect crystal": {"migration_barrier_eV": {"r²SCAN": 1.06, "PBEsol": 1.1, "RPBE": 0.9}}, "along [10-1]": {"migration_barrier_eV": {"r²SCAN": 1.32, "PBEsol": 1.55, "RPBE": 1.13}}, "along [-12-1]": {"migration_barrier_eV": {"r²SCAN": 1.32, "PBEsol": 1.55, "RPBE": 1.13}}, "segregation_energy_eV_negative_if_bound": {"r²SCAN": -0.4, "PBEsol": -0.52, "RPBE": -0.35}, "easiest_top_over_the_lowest_state_in_the_perfect_crystal_eV": {"r²SCAN": 0.92, "PBEsol": 1.03, "RPBE": 0.78}, "easiest_direction_less_the_perfect_crystal_eV": {"r²SCAN": 0.26, "PBEsol": 0.45, "RPBE": 0.23}, "agreement": "The methods agree on the sign. In r²SCAN, PBEsol and RPBE the migration barrier is higher along the interface. They span 0.22 eV, or 49% of the largest.", "with_the_segregation_energy_counted": {"about": "That difference plus the segregation energy is the change in the activation energy of the flux that this defect carries, while it's dilute and in equilibrium with the perfect crystal. A strongly bound one soon fills its sites, and then gains less. Another defect may carry more.", "easiest_direction_less_the_perfect_crystal_eV": {"r²SCAN": -0.14, "PBEsol": -0.07, "RPBE": -0.12}, "agreement": "The methods agree on the sign. In r²SCAN, PBEsol and RPBE that flux has a lower activation energy along the interface. They span 0.07 eV, or 50% of the largest."}, "log10_rates": {"about": "The common logarithm of (kT/h) exp(−E/kT), per second, with that migration barrier as E. The prefactor is assumed, and entropies and correlation are left out, so it may be off by a few powers of ten. It's for a defect that is already there.", "at_100_C": {"easiest direction": {"r²SCAN": -4.9, "PBEsol": -8.0, "RPBE": -2.4, "spread": 5.6}, "perfect crystal": {"r²SCAN": -1.4, "PBEsol": -2.0, "RPBE": 0.7, "spread": 2.7}}, "at_400_C": {"easiest direction": {"r²SCAN": 3.3, "PBEsol": 1.5, "RPBE": 4.7, "spread": 3.2}, "perfect crystal": {"r²SCAN": 5.2, "PBEsol": 4.9, "RPBE": 6.4, "spread": 1.5}}}}, "structures": {"of": "N as an interstitial, at the interface, relaxed in r²SCAN", "cell_A": [[8.6688, 5.0049, 0.0], [-8.6688, 5.0049, 0.0], [-2.8896, 1.6683, 25.4146]], "interface_at_z_A": 12.71, "symbols": "Sc Al Al Al N N N N Ta Ta Ta Ta Sc Al Al Al N N N N Ta Ta Ta Ta Sc Al Al Al N N N N Ta Ta Ta Ta Sc Al Al Al Sc Al Al Al Sc Al Al Al Sc Al Al Al Sc Al Al Al Ta Ta Ta Ta N N N N Ta Ta Ta Ta N N N N Ta Ta Ta Ta Sc Al Al Al Sc Al Al Al Sc Al Al Al Sc Al Al Al Sc Al Al Al Ta Ta Ta Ta N N N N Ta Ta Ta Ta N N N N Ta Ta Ta Ta Sc Al Al Al Sc Al Al Al Sc Al Al Al Sc Al Al Al Sc Al Al Al Ta Ta Ta Ta N N N N Ta Ta Ta Ta N N N N Ta Ta Ta Ta N", "lowest_form_A": [[1.45, 2.5, 25.11], [-2.83, 4.97, 24.92], [-1.44, 2.57, 24.92], [-0.06, 4.97, 24.92], [1.45, 2.5, 21.14], [-2.9, 5.01, 21.14], [-1.44, 2.5, 21.14], [0.01, 5.01, 21.14], [-0.0, 3.34, 22.6], [-4.33, 5.84, 22.64], [-2.89, 3.34, 22.6], [-1.44, 5.84, 22.6], [-1.44, 7.51, 25.11], [-5.72, 9.98, 24.92], [-4.33, 7.58, 24.92], [-2.94, 9.98, 24.92], [-1.44, 7.51, 21.14], [-5.78, 10.02, 21.14], [-4.33, 7.5, 21.14], [-2.88, 10.02, 21.14], [-2.89, 8.35, 22.6], [-7.22, 10.85, 22.64], [-5.78, 8.35, 22.6], [-4.33, 10.84, 22.6], [4.34, 7.51, 25.11], [0.06, 9.98, 24.92], [1.45, 7.58, 24.92], [2.84, 9.98, 24.92], [4.34, 7.51, 21.14], [-0.0, 10.02, 21.14], [1.45, 7.5, 21.14], [2.9, 10.02, 21.14], [2.89, 8.35, 22.6], [-1.44, 10.85, 22.64], [0.0, 8.35, 22.6], [1.45, 10.84, 22.6], [-1.45, 4.17, 1.95], [2.87, 1.68, 1.98], [1.44, 4.15, 1.98], [0.02, 1.68, 1.98], [1.44, 2.51, 4.32], [-2.89, 5.01, 4.34], [-1.45, 2.52, 4.34], [-0.01, 5.01, 4.35], [4.33, 0.85, 6.7], [-0.01, 3.34, 6.7], [1.44, 0.84, 6.7], [2.88, 3.34, 6.7], [-1.46, 4.19, 9.1], [2.89, 1.67, 9.06], [1.42, 4.19, 9.06], [-0.04, 1.64, 9.07], [1.43, 2.49, 11.34], [-2.88, 5.05, 11.54], [-1.41, 2.58, 11.53], [-0.03, 5.01, 11.57], [0.02, 3.34, 13.91], [-4.34, 5.84, 13.84], [-2.9, 3.32, 13.9], [-1.46, 5.83, 13.91], [1.45, 2.51, 15.37], [-2.89, 5.0, 15.36], [-1.44, 2.5, 15.36], [0.01, 5.01, 15.36], [0.0, 3.34, 16.8], [-4.33, 5.84, 16.79], [-2.89, 3.34, 16.8], [-1.44, 5.84, 16.8], [1.45, 2.51, 18.25], [-2.89, 5.01, 18.25], [-1.44, 2.5, 18.25], [0.0, 5.01, 18.25], [0.0, 3.34, 19.7], [-4.33, 5.84, 19.71], [-2.89, 3.34, 19.7], [-1.44, 5.84, 19.7], [-4.34, 9.18, 1.95], [-0.02, 6.69, 1.98], [-1.44, 9.15, 1.98], [-2.87, 6.69, 1.98], [-1.45, 7.51, 4.33], [-5.78, 10.01, 4.34], [-4.34, 7.52, 4.35], [-2.9, 10.01, 4.34], [1.44, 5.84, 6.7], [-2.89, 8.35, 6.7], [-1.45, 5.85, 6.7], [0.0, 8.35, 6.7], [-4.36, 9.19, 9.09], [0.0, 6.68, 9.06], [-1.44, 9.23, 9.07], [-2.91, 6.69, 9.06], [-1.44, 7.53, 11.34], [-5.81, 9.98, 11.54], [-4.35, 7.54, 11.57], [-2.94, 9.94, 11.53], [-2.88, 8.33, 13.91], [-7.22, 10.86, 13.84], [-5.77, 8.36, 13.91], [-4.32, 10.87, 13.91], [-1.44, 7.5, 15.37], [-5.78, 10.02, 15.36], [-4.33, 7.5, 15.36], [-2.88, 10.02, 15.36], [-2.89, 8.34, 16.8], [-7.22, 10.85, 16.79], [-5.78, 8.35, 16.8], [-4.33, 10.85, 16.8], [-1.44, 7.51, 18.25], [-5.78, 10.02, 18.25], [-4.33, 7.51, 18.25], [-2.88, 10.01, 18.25], [-2.89, 8.34, 19.7], [-7.22, 10.85, 19.71], [-5.78, 8.35, 19.7], [-4.33, 10.85, 19.7], [1.44, 9.18, 1.95], [5.76, 6.69, 1.98], [4.33, 9.15, 1.98], [2.91, 6.69, 1.98], [4.34, 7.51, 4.32], [0.01, 10.01, 4.34], [1.44, 7.52, 4.35], [2.88, 10.01, 4.35], [7.22, 5.84, 6.7], [2.89, 8.35, 6.69], [4.32, 5.84, 6.7], [5.78, 8.36, 6.7], [1.46, 9.17, 9.09], [5.78, 6.68, 9.01], [4.32, 9.21, 9.03], [2.86, 6.67, 9.03], [4.31, 7.53, 11.31], [0.07, 9.97, 11.56], [1.44, 7.54, 11.57], [2.86, 10.01, 11.57], [2.87, 8.36, 13.91], [-1.42, 10.83, 13.86], [-0.0, 8.35, 13.92], [1.44, 10.85, 13.92], [4.33, 7.51, 15.38], [0.01, 10.01, 15.38], [1.44, 7.5, 15.36], [2.9, 10.02, 15.36], [2.89, 8.35, 16.8], [-1.44, 10.85, 16.8], [0.0, 8.34, 16.8], [1.45, 10.85, 16.8], [4.34, 7.51, 18.25], [0.0, 10.01, 18.25], [1.45, 7.51, 18.25], [2.9, 10.02, 18.25], [2.89, 8.35, 19.7], [-1.44, 10.85, 19.71], [0.0, 8.34, 19.7], [1.45, 10.85, 19.7], [5.83, 6.65, 12.47]], "top_of_the_easiest_route_A": [[1.45, 2.5, 25.11], [-2.83, 4.97, 24.92], [-1.44, 2.57, 24.92], [-0.06, 4.97, 24.92], [1.45, 2.5, 21.14], [-2.9, 5.01, 21.14], [-1.44, 2.5, 21.14], [0.01, 5.01, 21.14], [-0.0, 3.34, 22.6], [-4.33, 5.84, 22.64], [-2.89, 3.34, 22.6], [-1.44, 5.84, 22.6], [-1.44, 7.51, 25.11], [-5.72, 9.98, 24.92], [-4.33, 7.58, 24.92], [-2.94, 9.98, 24.92], [-1.44, 7.51, 21.14], [-5.78, 10.02, 21.14], [-4.33, 7.5, 21.14], [-2.88, 10.02, 21.14], [-2.89, 8.35, 22.6], [-7.22, 10.85, 22.64], [-5.78, 8.35, 22.6], [-4.33, 10.84, 22.6], [4.34, 7.51, 25.11], [0.06, 9.98, 24.92], [1.45, 7.58, 24.92], [2.84, 9.98, 24.92], [4.34, 7.51, 21.14], [-0.0, 10.02, 21.14], [1.45, 7.5, 21.14], [2.9, 10.02, 21.14], [2.89, 8.35, 22.6], [-1.44, 10.85, 22.64], [0.0, 8.35, 22.6], [1.45, 10.84, 22.6], [-1.44, 4.18, 1.94], [2.88, 1.68, 1.97], [1.45, 4.15, 1.97], [0.03, 1.68, 1.97], [1.46, 2.51, 4.31], [-2.87, 5.01, 4.32], [-1.43, 2.52, 4.33], [0.02, 5.01, 4.32], [4.35, 0.84, 6.65], [0.02, 3.34, 6.68], [1.46, 0.84, 6.68], [2.9, 3.34, 6.68], [-1.4, 4.16, 9.06], [2.91, 1.66, 9.03], [1.47, 4.2, 9.05], [0.02, 1.67, 9.04], [1.47, 2.5, 11.34], [-2.86, 5.01, 11.61], [-1.44, 2.55, 11.57], [-0.02, 4.99, 11.58], [0.0, 3.34, 13.92], [-4.36, 5.83, 13.88], [-2.89, 3.34, 13.92], [-1.44, 5.84, 13.92], [1.44, 2.5, 15.38], [-2.89, 5.01, 15.37], [-1.45, 2.5, 15.36], [0.01, 5.01, 15.37], [0.0, 3.34, 16.8], [-4.34, 5.84, 16.8], [-2.89, 3.34, 16.8], [-1.44, 5.84, 16.81], [1.44, 2.5, 18.26], [-2.89, 5.01, 18.26], [-1.44, 2.5, 18.25], [0.0, 5.01, 18.26], [0.0, 3.34, 19.7], [-4.33, 5.84, 19.71], [-2.89, 3.34, 19.7], [-1.44, 5.84, 19.7], [-4.33, 9.18, 1.94], [-0.02, 6.69, 1.97], [-1.44, 9.15, 1.97], [-2.86, 6.69, 1.97], [-1.43, 7.52, 4.31], [-5.76, 10.01, 4.33], [-4.32, 7.52, 4.32], [-2.88, 10.03, 4.32], [1.48, 5.84, 6.68], [-2.89, 8.4, 6.65], [-1.4, 5.82, 6.65], [0.02, 8.35, 6.69], [-4.33, 9.22, 9.06], [0.06, 6.67, 9.02], [-1.42, 9.24, 9.02], [-2.78, 6.74, 8.78], [-1.47, 7.49, 11.3], [-5.73, 9.99, 11.57], [-4.32, 7.53, 11.61], [-2.92, 10.0, 11.58], [-2.88, 8.35, 13.92], [-7.22, 10.84, 13.83], [-5.77, 8.34, 13.92], [-4.33, 10.85, 13.92], [-1.45, 7.51, 15.38], [-5.78, 10.01, 15.36], [-4.34, 7.51, 15.37], [-2.89, 10.02, 15.37], [-2.89, 8.35, 16.8], [-7.22, 10.84, 16.8], [-5.78, 8.34, 16.8], [-4.34, 10.85, 16.8], [-1.44, 7.51, 18.26], [-5.78, 10.01, 18.25], [-4.33, 7.51, 18.26], [-2.89, 10.01, 18.25], [-2.89, 8.35, 19.7], [-7.22, 10.85, 19.71], [-5.78, 8.35, 19.7], [-4.33, 10.85, 19.7], [1.45, 9.18, 1.94], [5.77, 6.69, 1.97], [4.34, 9.16, 1.97], [2.92, 6.69, 1.97], [4.35, 7.52, 4.31], [0.02, 10.01, 4.33], [1.46, 7.52, 4.33], [2.89, 10.01, 4.33], [7.24, 5.87, 6.68], [2.9, 8.36, 6.68], [4.35, 5.86, 6.68], [5.79, 8.35, 6.68], [1.46, 9.19, 9.09], [5.82, 6.68, 9.05], [4.33, 9.2, 9.03], [2.9, 6.69, 9.04], [4.35, 7.53, 11.34], [0.03, 10.01, 11.59], [1.46, 7.54, 11.58], [2.84, 9.98, 11.6], [2.88, 8.34, 13.92], [-1.45, 10.86, 13.84], [-0.0, 8.34, 13.92], [1.43, 10.84, 13.92], [4.33, 7.51, 15.38], [-0.01, 10.01, 15.37], [1.44, 7.5, 15.37], [2.88, 10.01, 15.38], [2.89, 8.34, 16.81], [-1.45, 10.85, 16.8], [-0.0, 8.34, 16.8], [1.44, 10.85, 16.81], [4.34, 7.51, 18.26], [-0.0, 10.01, 18.26], [1.44, 7.51, 18.26], [2.89, 10.01, 18.26], [2.89, 8.34, 19.7], [-1.44, 10.85, 19.71], [0.0, 8.34, 19.7], [1.44, 10.85, 19.7], [-3.13, -3.47, 10.54]]}, "run_times": ["search for forms and paths on the learned potential PET-MAD (157 atoms): 1,969 s on 16 vCPUs (Intel Xeon).", "r²SCAN relaxations of forms, paths and saddles in the DFT code, 36 runs (109 to 157 atoms): 120 to 4,361 s each on 8 vCPUs (AMD EPYC, Intel Xeon).", "search for forms and paths on the learned potential PET-MAD, 17 runs (109 to 157 atoms): 2 to 982 s each on 8 vCPUs (AMD EPYC, Intel Xeon).", "r²SCAN single point, with a search for lower electronic states, in the DFT code, 7 runs (157 atoms): 753 to 1,744 s each on 16 vCPUs (AMD EPYC, Intel Xeon, Intel Xeon 6975P-C).", "PBEsol stresses of the perfect crystal, for its lattice, in the DFT code (4 atoms): 5 s on 16 vCPUs (AMD EPYC).", "PBEsol single point, with a search for lower electronic states, in the DFT code, 2 runs (157 atoms): 28 to 33 s each on one H100.", "RPBE stresses of the perfect crystal, for its lattice, in the DFT code (4 atoms): 5 s on 16 vCPUs (AMD EPYC).", "RPBE single point, with a search for lower electronic states, in the DFT code, 3 runs (156 to 157 atoms): 26 to 33 s each on one H100.", "r²SCAN single point, with a search for lower electronic states, in the DFT code (156 atoms): 46 s on one H100.", "PBEsol single point, with a search for lower electronic states, in the DFT code (156 atoms): 24 s on one H200.", "r²SCAN single point, with a search for lower electronic states, in the DFT code, 5 runs (108 to 109 atoms): 318 to 807 s each on 8 vCPUs (AMD EPYC, Intel Xeon).", "PBEsol single point, with a search for lower electronic states, in the DFT code, 3 runs (108 to 109 atoms): 115 to 207 s each on 8 vCPUs (AMD EPYC, Intel Xeon).", "RPBE single point, with a search for lower electronic states, in the DFT code, 3 runs (108 to 109 atoms): 118 to 182 s each on 8 vCPUs (AMD EPYC, Intel Xeon)."]}